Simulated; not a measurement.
{"series": "Substitutes for Al, and its vacancy, at the 1/2⟨110⟩ edge dislocation in Al", "what_changes": "the defect", "about": "These values are gathered from the members' own records, and the series may have further members that aren't given here. A pair of members is compared in the methods that have both. The methods disagree on it if two put it in opposite orders, each by more than any stated margin, and it's otherwise too close to tell if one is within that margin. Signs are counted likewise. A percentage is null where the mean size is within the margin. Agreement between methods doesn't show that they're right.", "quantities": [{"quantity": "the binding energy at the best place found, in eV (positive for attraction)", "methods_and_checks": ["Plane-wave PAW DFT, on periodic arrays of dislocations 1 to 4 nm apart. PBEsol relaxed the structures, or RPBE those of Fe, Co and Ni, and the other methods are single points. This kind of calculation narrowly missed its check against measurements. r²SCAN gave 9 of 13 bindings within a factor of 1.5 (median error 18%), while H in Al, N in Fe, O in Ta and Ag in Al were 36 to 70% too weak. Differences between like cases had 13 of 16 signs right, but a median error of 53%, where 50% was allowed. That covers only the hosts Al, Fe, Ni, Cu, Ag, Ta and W."], "members": [{"member": "vacancy", "RPBE": 0.2}, {"member": "Mg", "PBEsol": 0.17, "r²SCAN": 0.22, "RPBE": 0.18}, {"member": "Si", "PBEsol": 0.16, "r²SCAN": 0.2, "RPBE": 0.15}, {"member": "P", "PBEsol": 0.26, "r²SCAN": 0.43, "RPBE": 0.36}, {"member": "S"}, {"member": "Ar"}, {"member": "Ti", "note": "Its record lists doubts.", "PBEsol": -0.01, "r²SCAN": 0.0, "RPBE": -0.02}, {"member": "V", "note": "Its record lists doubts.", "PBEsol": 0.01, "r²SCAN": -0.01, "RPBE": 0.0}, {"member": "Cr", "note": "Its record lists doubts.", "PBEsol": 0.09, "r²SCAN": -0.01, "RPBE": 0.03}, {"member": "Mn", "PBEsol": 0.19, "r²SCAN": 0.01, "RPBE": 0.09}, {"member": "Fe", "note": "Its record lists doubts.", "PBEsol": 0.35, "r²SCAN": 0.19, "RPBE": 0.26}, {"member": "Co", "PBEsol": 0.39, "r²SCAN": 0.39, "RPBE": 0.34}, {"member": "Ni", "PBEsol": 0.35, "r²SCAN": 0.36, "RPBE": 0.3}, {"member": "Cu", "PBEsol": 0.22, "RPBE": 0.17}, {"member": "Zn", "PBEsol": 0.09, "r²SCAN": 0.1, "RPBE": 0.06}, {"member": "Ga", "PBEsol": 0.09, "r²SCAN": 0.1, "RPBE": 0.11}, {"member": "Ge", "PBEsol": 0.13, "r²SCAN": 0.17, "RPBE": 0.15}, {"member": "Y", "RPBE": 0.9}, {"member": "Zr", "PBEsol": 0.22, "r²SCAN": 0.4, "RPBE": 0.22}, {"member": "Nb", "note": "Its record lists doubts.", "PBEsol": -0.04, "r²SCAN": -0.03, "RPBE": -0.04}, {"member": "Mo", "note": "Its record lists doubts.", "PBEsol": -0.03, "r²SCAN": -0.07, "RPBE": -0.03}, {"member": "Ru", "note": "Its record lists doubts.", "PBEsol": 0.21, "r²SCAN": 0.18, "RPBE": 0.19}, {"member": "Rh", "r²SCAN": 0.24}, {"member": "Pd", "PBEsol": 0.19, "r²SCAN": 0.18, "RPBE": 0.16}, {"member": "Ag", "note": "Its record lists doubts.", "PBEsol": 0.05, "r²SCAN": 0.04, "RPBE": 0.03}, {"member": "In", "PBEsol": 0.36, "r²SCAN": 0.43, "RPBE": 0.41}, {"member": "Sn"}, {"member": "Sb"}, {"member": "Hf", "PBEsol": 0.15, "r²SCAN": 0.3, "RPBE": 0.15}, {"member": "Ta", "note": "Its record lists doubts.", "PBEsol": -0.04, "r²SCAN": -0.03, "RPBE": -0.04}, {"member": "W", "note": "Its record lists doubts.", "PBEsol": -0.04, "r²SCAN": -0.07, "RPBE": -0.04}, {"member": "Re", "PBEsol": 0.07, "r²SCAN": 0.03, "RPBE": 0.07}, {"member": "Os", "PBEsol": 0.22, "r²SCAN": 0.19, "RPBE": 0.22}, {"member": "Ir", "PBEsol": 0.29, "r²SCAN": 0.28, "RPBE": 0.29}, {"member": "Pt", "PBEsol": 0.26, "r²SCAN": 0.26, "RPBE": 0.24}, {"member": "Au", "PBEsol": 0.14, "r²SCAN": 0.14, "RPBE": 0.12}, {"member": "Bi"}]}]}